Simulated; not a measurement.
{"property": "local vibrational modes of a defect", "host": "3C-SiC", "formula": "SiC", "defect": "P on a site of Si paired with an interstitial H", "symbol": "P_Si–H_i", "charge": "0", "space_group_of_the_host": "F-43m", "series": ["Local modes of an interstitial H paired with another defect, in 3C-SiC", "Local modes of P_Si–H_i in 3C-SiC, by charge", "Local modes of P_Si–H_i(0) across hosts"], "method": "Every value is calculated by DFT, and not measured, in the plane-wave PAW program VASP 6.6.1, and is in the meta-GGA r²SCAN unless it's under another method's name. The cell has 90 sites, on the lattice of r²SCAN in our DFT code, with one mean-value k-point, a cutoff of 500 eV and the PAW files C_GW_new, H_GW, P_GW and Si. Each run began with a rough one in PBEsol. The form and spin that it starts from were the lowest at this charge in HSE06, in a search of many sites, shapes and spins in our DFT code, on an earlier build, in which this charge is stable for some Fermi levels. That leaves out states whose carrier spreads into the host's bands. Such a search misses a lower form in about 4% of cases. r²SCAN relaxed that start, and moved each light atom (H#2 and P#1) by ±0.02 Å along three axes. The other force constants began as the perfect supercell's in r²SCAN, with guessed springs for new bonds. Those that a local mode needs were then calculated, by further moves along it, until at least 95% of it lay along calculated moves. That analysis is by our own code. To compare methods, the screened hybrid HSE06 and the GGAs PBEsol and RPBE were each set to relax the defect in that cell, and to move it there along the highest of those modes, up to three (only the highest of a degenerate set), allowing for a small change in their shape. All keep that one lattice. Each method's own would change its values. There is no dispersion term, spin–orbit coupling, temperature or zero-point expansion of the lattice.", "lab_check": "For modes of H, r²SCAN passed a check against 43 measured lines, mostly stretches, in Si, Ge, III–V and II–VI compounds and oxides. Taking the anharmonic fundamental where one is given, it was 3.3% off on average and 12% at worst, and its changes between defects in one host were 15% off, with the right sign in all 61 that were over 3%. Ten of those stretches have only a harmonic value, which was 5% too high on average. With the same anharmonic shifts, HSE06 was about 4% off (mostly too high), PBEsol 6% (mostly too low) and RPBE 3%. For modes of heavier atoms, r²SCAN passed a check against 45 measured lines in semiconductors, with none in an oxide. It found no mode for one. Its harmonic values of the rest were 2.0% off on average and 9% at worst, and its changes between defects in one host were 8% off, with the right sign in 269 of the 270 that were over 3%. HSE06 was about 2% off, and PBEsol and RPBE 3 to 4% too low. Over both H and heavier atoms, 45 isotope shifts were 4.6% off. Most of the measured lines were read in abstracts, reviews and tables, and no mode in a gap of the host's bands was among them.", "known_error": "In 95 defects in oxides, nitrides and other crystals with wide gaps, a cell of about twice this size changed local modes by 0.5% on average and 2.6% at most, but for one that relaxed otherwise. A 2×2×2 k-mesh changed those of about 120 defects by 0.2% on average and 3% at most. Harder PAW files at 950 eV changed 115 defects' modes by 0.5% on average and 7% at most. Moving every atom changed three defects' by at most 0.2%. A mode near a band's edge can count as local in one cell and not in another, and one can be missed if it's weakly localised, above all in a gap, or if it lies mostly on a displaced neighbour. Under 1,000 cm⁻¹ HSE06's values, which come from its forces, are now and then rough. ", "definitions": "A local mode here lies outside the perfect crystal's phonon bands (over 1% above their top, or in a gap and 2.5% clear of them), and has at least 30% of its kinetic energy on the light atoms and their neighbours. The defect's other atoms may have modes of their own, which are given apart, and only where they were calculated and lie over 2% above the bands. The point group is that of the atoms within about 3 Å of the defect, to 0.05 Å. Modes that it makes degenerate are given as one, at their mean, since the cell's shape and its k-points can split them, and can lower the point group too. Wavenumbers are harmonic unless they're called anharmonic, and are for each element's commonest isotope. Whether a mode shows in infrared absorption or Raman scattering isn't calculated. A light atom's force constants and own wavenumbers are with every other atom held, along its three principal axes, and aren't lines of a spectrum. Its quartiles are those of the wavenumbers among which its kinetic energy along that axis is shared once all atoms move. Inside the host's bands these are rough, since they rest mostly on the perfect crystal's force constants, and are no sharp lines. A small v is a vacancy.", "structure_in_r²SCAN": {"shape": "One P lies on a 4-fold site of Si, with 1 H at 1.75 Å and 4 C at 1.84 to 1.90 Å. One H lies between the sites, with 1 P at 1.75 Å, 3 Si at 1.83 Å and 3 C at 2.18 Å. Those two atoms are 1.75 Å apart.", "point_group": "C3v", "atoms_Å": {"P#1": "0.000 0.000 0.000", "H#2": "-1.010 -1.011 -1.010", "Si#3": "-2.087 0.008 -2.086", "Si#4": "-2.088 -2.088 0.011", "Si#5": "0.010 -2.087 -2.087", "C#6": "1.172 -1.000 -1.001", "C#7": "-1.001 1.171 -1.001", "C#8": "-1.002 -1.002 1.172", "C#9": "1.098 1.096 1.096", "C#10": "1.136 -3.192 -3.193", "C#11": "-3.193 -3.191 1.138", "C#12": "-3.193 1.135 -3.191"}, "largest_force_left_eV/Å": 0.005}, "electrons_in_r²SCAN": {"net_spin_μB": 0, "least_gap_within_one_spin_at_the_k_point_eV": 2.42, "energies_of_other_net_spins_above_it_unrelaxed_eV": {"2 μB": 2.48}}, "top_of_the_host's_phonon_bands_in_r²SCAN": "965 cm⁻¹, from the force constants of a perfect cell of 216 sites. Those lack the long-range field of the longest longitudinal optical waves, which may lie higher, or in a gap. Without that field a gap among the optical bands can also close, and a mode in it then isn't listed.", "local_modes": [{"r²SCAN_wavenumber_cm⁻¹": 1456, "degeneracy": 2, "split_in_this_cell_into_cm⁻¹": [1459, 1453], "lies": "51% above the host's phonon bands", "shares_of_its_kinetic_energy": {"H#2": 0.94}, "isotopes_in_r²SCAN": [{"change": "D in place of H at H#2", "wavenumber_cm⁻¹": 1071, "shift_cm⁻¹": -384.7, "ratio_of_H's_to_D's": 1.359}], "by_method_cm⁻¹": {"r²SCAN": 1459, "HSE06": 1476, "PBEsol": 1417, "RPBE": 1427}, "methods'_range_as_%_of_their_mean": 4.0}, {"r²SCAN_wavenumber_cm⁻¹": 1387, "degeneracy": 1, "lies": "44% above the host's phonon bands", "shares_of_its_kinetic_energy": {"H#2": 0.91}, "moves_for_a_longest_of_1": {"H#2": "-0.57 -0.56 -0.60"}, "changes_of_bonds_with_those_moves": {"P#1–H#2": 0.99, "H#2–Si#3": -0.38, "H#2–Si#5": -0.36, "H#2–Si#4": -0.32, "H#2–C#6": 0.61, "H#2–C#8": 0.65, "H#2–C#7": 0.6}, "direction_of_H#2's_move": "2° from a ⟨111⟩ direction", "isotopes_in_r²SCAN": [{"change": "D in place of H at H#2", "wavenumber_cm⁻¹": 1041, "shift_cm⁻¹": -346.6, "ratio_of_H's_to_D's": 1.333}], "by_method_cm⁻¹": {"r²SCAN": 1387, "HSE06": 1407, "PBEsol": 1359, "RPBE": 1373}, "methods'_range_as_%_of_their_mean": 3.5}, {"r²SCAN_wavenumber_cm⁻¹": 716, "degeneracy": 2, "split_in_this_cell_into_cm⁻¹": [717, 715], "lies": "in the gap between the host's phonon bands, from 644 to 743 cm⁻¹", "motion": "It's mostly a motion of other atoms, with under a tenth of its kinetic energy on H#2 and P#1.", "shares_of_its_kinetic_energy": {"C#7": 0.15, "C#8": 0.12, "C#6": 0.11, "C#10": 0.06, "C#9": 0.06, "C#11": 0.06, "C#12": 0.05}, "by_method_cm⁻¹": {"r²SCAN": 717, "HSE06": 724, "PBEsol": 707, "RPBE": 712}, "methods'_range_as_%_of_their_mean": 2.4}, {"r²SCAN_wavenumber_cm⁻¹": 687, "degeneracy": 1, "lies": "in the gap between the host's phonon bands, from 644 to 743 cm⁻¹", "motion": "It's mostly a motion of other atoms, with under a tenth of its kinetic energy on H#2 and P#1.", "shares_of_its_kinetic_energy": {"C#9": 0.55, "C#6": 0.03, "C#8": 0.02}, "moves_for_a_longest_of_1": {"P#1": "-0.04 -0.04 -0.04", "H#2": "0.37 0.33 0.35", "Si#3": "-0.03 -0.09 -0.03", "Si#4": "-0.03 -0.03 -0.10", "Si#5": "-0.09 -0.02 -0.03", "C#6": "0.21 0.05 0.05", "C#7": "0.03 0.18 0.02", "C#8": "0.03 0.04 0.20", "C#9": "0.57 0.58 0.58", "C#10": "-0.09 0.02 0.03", "C#11": "0.07 0.09 -0.13", "C#12": "0.09 -0.14 0.09"}, "changes_of_bonds_with_those_moves": {"P#1–H#2": -0.67, "H#2–Si#3": 0.23, "H#2–Si#5": 0.17, "H#2–Si#4": 0.19, "H#2–C#6": -0.16, "H#2–C#8": -0.16, "H#2–C#7": -0.15, "P#1–C#9": 1.07}, "isotopes_in_r²SCAN": [{"change": "¹³C in place of ¹²C at C#9", "wavenumber_cm⁻¹": 671, "shift_cm⁻¹": -16.1}]}], "light_atoms_in_r²SCAN": [{"atom": "H#2", "neighbours_Å": {"P#1": 1.75, "Si#3": 1.832, "Si#5": 1.833, "Si#4": 1.833, "C#6": 2.182, "C#8": 2.182, "C#7": 2.183}, "principal_axes": [{"axis": "0.72 0.01 -0.69", "force_constant_eV/Å²": 7.54, "own_wavenumber_cm⁻¹": 1427, "quartiles_cm⁻¹": [1460, 1460, 1460]}, {"axis": "0.39 -0.83 0.40", "force_constant_eV/Å²": 7.47, "own_wavenumber_cm⁻¹": 1420, "quartiles_cm⁻¹": [1450, 1450, 1450]}, {"axis": "0.57 0.56 0.60", "force_constant_eV/Å²": 6.63, "own_wavenumber_cm⁻¹": 1337, "quartiles_cm⁻¹": [1390, 1390, 1390]}], "harmonic_zero_point_energy_saved_by_D_meV": 75}, {"atom": "P#1", "neighbours_Å": {"H#2": 1.75, "C#6": 1.837, "C#7": 1.838, "C#8": 1.839, "C#9": 1.899}, "principal_axes": [{"axis": "0.79 -0.57 -0.22", "force_constant_eV/Å²": 31.4, "own_wavenumber_cm⁻¹": 525, "quartiles_cm⁻¹": [350, 440, 580]}, {"axis": "0.20 0.58 -0.79", "force_constant_eV/Å²": 31.2, "own_wavenumber_cm⁻¹": 523, "quartiles_cm⁻¹": [370, 450, 590]}, {"axis": "-0.58 -0.58 -0.58", "force_constant_eV/Å²": 17.4, "own_wavenumber_cm⁻¹": 391, "quartiles_cm⁻¹": [180, 180, 510]}]}], "bonds_by_method_Å": {"P#1–H#2": {"r²SCAN": 1.75, "HSE06": 1.75, "PBEsol": 1.759, "RPBE": 1.757}}, "host_crystal": {"primitive_cell_Å": ["2.1783 -2.1783 0.0000", "-2.1783 0.0000 -2.1783", "2.1783 2.1783 0.0000"], "supercell_matrices": {"90 sites": [[1, 2, 4], [-1, 3, 1], [-4, -3, -2]]}}, "run_times": ["r²SCAN relaxation, force constants and local modes, in VASP, in the small cell (91 atoms): 5,178 s on 16 vCPUs (AMD EPYC).", "HSE06 relaxation and displacements, in VASP, in the small cell (91 atoms): 1,203 s on 16 vCPUs (AMD EPYC).", "PBEsol relaxation and displacements, in VASP, in the small cell (91 atoms): 215 s on 16 vCPUs (AMD EPYC).", "RPBE relaxation and displacements, in VASP, in the small cell (91 atoms): 220 s on 16 vCPUs (AMD EPYC).", "r²SCAN single point at another spin, in VASP, in the small cell (91 atoms): 113 s on 16 vCPUs (AMD EPYC)."]}